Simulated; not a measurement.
{"series": "The size of As on a site of Ge in crystals with a gap, at the charge +1", "what_changes": "the host", "about": "These values are gathered from the members' own records, and the series may have further members that aren't given here. A pair of members is compared in the methods that have both. The methods disagree on it if two put it in opposite orders, each by more than any stated margin, and it's otherwise too close to tell if one is within that margin. Signs are counted likewise. A percentage is null where the mean size is within the margin. Agreement between methods doesn't show that they're right.", "quantities": [{"quantity": "the relaxation volume with the Fermi level tied to the conduction band's edge, in Å³", "methods_and_checks": ["Plane-wave PAW DFT, from supercells' stresses, with each method on its own lattice. Against measurements, and as a share of their mean size, HSE06 missed the volumes of 12 dopants in Si, Ge, GaAs and diamond by 20% on average, the pressure shifts of 16 levels in Si, Ge, GaAs and InP by 19%, and the traceless dipoles of 6 defects in Si and diamond by 26%, with every clear sign right. Most of those levels' shifts are largely the band's own. No other host was checked, and so no oxide or nitride."], "members": [{"member": "germanium", "HSE06": 10.3, "DD-r²SCAN": 10.3, "r²SCAN": 10.3}, {"member": "rutile GeO2", "HSE06": 7.7, "DD-r²SCAN": 7.5, "r²SCAN": 7.6}], "agreement": {"margin": 0.7, "all methods": {"on_each_member's_sign": {"agree": 2, "disagree": 0}, "on_each_pair's_order": {"agree": 1, "disagree": 0}}, "DD-r²SCAN against HSE06": {"on_each_member's_sign": {"agree": 2, "disagree": 0}, "on_each_pair's_order": {"agree": 1, "disagree": 0}, "mean_difference": -0.1, "mean_absolute_difference_as_percent_of_the_mean_size": 1.1, "mean_absolute_difference_in_changes_between_members_as_percent_of_their_mean_size": 7.7}, "r²SCAN against HSE06": {"on_each_member's_sign": {"agree": 2, "disagree": 0}, "on_each_pair's_order": {"agree": 1, "disagree": 0}, "mean_difference": -0.05, "mean_absolute_difference_as_percent_of_the_mean_size": 0.6, "mean_absolute_difference_in_changes_between_members_as_percent_of_their_mean_size": 3.8}}}]}